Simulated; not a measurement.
{"title": "F dissolved in NiAl, between its sites and at its vacancies", "series": ["F in intermetallic compounds, at vacancies", "F in intermetallic compounds, between the sites", "Light impurities in NiAl, at Al vacancies", "Light impurities in NiAl, at Ni vacancies", "Light impurities in NiAl, between the sites"], "method": "Plane-wave PAW DFT in VASP 6.6.1, in a neutral periodic cell of the ideal crystal, of fixed size, with no spin–orbit coupling. The supercells have no spin, though PBEsol tested the guest's main structures for a moment. The learned potentials PET-MAD-S 1.6 and PET-OMAD-S 1.0 proposed structures and shaped the optimiser's steps, and give none of the values. r²SCAN relaxed them with quicker settings: a coarse 2×2×2 k-mesh, a smearing of 0.2 eV, a cutoff of 400 eV, and softer PAW datasets, some with fewer semicore shells. Those also gave the guest's force constants, by central differences with the host held still. Its final energies are single points at 500 eV, with the recommended or harder datasets, on a 5×5×5 mesh in the coarse mesh's density (Harris's energy), extrapolated from a smearing of 0.1 eV to none. For those each structure was given any symmetry that it had within 0.1 Å, and stretched to those datasets' lattice, which was relaxed at 800 eV. r²SCAN+rVV10, PBEsol and RPBE gave single points at those structures on the coarse mesh, stretched to each one's own lattice (for r²SCAN+rVV10 only to first order, by the pressure), and take r²SCAN's correction for the mesh and its force constants. Each relaxed its own gases and elements.", "search": "Each potential relaxed the guest from starts all over the crystal and within 2.8 Å of each vacancy, and shook the lowest forms. Forms with a neighbour of another element in the vacancy, and the guest at that neighbour's site, were also sought. r²SCAN screened the unlike low ones by single points, and relaxed the likeliest. A lower form can be missed, and the guest meets no other defect or guest. Twenty random cases were searched again, harder and from another seed but with the same potentials. They gave no lower interstitial, and one trap that was 0.04 eV lower. ", "definitions": "A solution energy is that of putting one guest atom in the crystal, in the lowest form found, and is positive where that costs energy. It's static unless it has the zero-point energies, of the guest and the gas alone. At a vacancy the guest may take the empty site or lie beside it, and the removed atom joins its own pure element (face-centred cubic Al; face-centred cubic Ni), so those energies are lower in a crystal that is poor in that element, and the sites are not for one equilibrium. A binding energy is that gained when an interstitial guest meets a vacancy that is already there. A solubility is the guests per host atom in equilibrium with 1 bar of each named gas, for an ideal gas and guests that don't meet. Above about −2 it only says how far the guest's activity must fall for the solution to be dilute, and any compound that the guest forms with the host would cap it. Values at a temperature count the guest's own harmonic vibrations and its equivalent places, but not the host's vibrations, expansion, melting or changes of phase, which can be worth a decade or two. A relaxation volume is the defect's swelling of the crystal at a fixed shape: the rise in the cell's pressure times its volume, over the bulk modulus for an even scaling of the perfect crystal. A free crystal's can differ much where the crystal is anisotropic or its atoms shift under pressure, and a small one even in sign. The strain energy is roughly what the even swelling would release, and hasn't been taken off.", "known_errors": "We found no sound measurement for this sort of guest and host, so these values are unchecked. In tests, a still finer mesh moved solution and binding energies by up to 0.07 eV (6%) in eight cases, harder datasets at 600 eV by up to 0.04 eV (1%) in six, and a self-consistent density moved five solution energies by up to 0.03 eV (1%). Seventeen metals' vacancies were within 3% of a second program's. The fine mesh's own correction can be 0.6 eV (20 to 60%), so the other methods, which borrow it, aren't wholly independent. The cell's size wasn't tested. Relaxation volumes come from the coarse mesh, and were up to 12% off for five interstitials, and probably about 20% for copper's vacancy, though one doubtful test gave 50%.", "host": {"name": "NiAl", "structure": "CsCl type", "space_group": "Pm-3m (221)", "r²SCAN lattice constants, Å": [2.862, 2.862, 2.862], "r²SCAN bulk modulus, under a uniform stretch with no relaxation, GPa": 180, "supercell": "108 sites, about 12 Å or more from their images", "formation energy, eV per atom": {"r²SCAN": -0.69, "r²SCAN+rVV10": -0.69, "PBEsol": -0.68, "RPBE": -0.64}, "r²SCAN mean Bader charges, e": {"Ni": -1.88, "Al": 1.88}}, "forms": {"as an interstitial": {"solution energy, eV": {"from F₂ gas": {"static": {"r²SCAN": 0.12, "r²SCAN+rVV10": 0.07, "PBEsol": 0.24, "RPBE": 0.4}, "with zero-point energies": {"r²SCAN": 0.15, "r²SCAN+rVV10": 0.1, "PBEsol": 0.27, "RPBE": 0.43}}, "from HF, leaving H₂": {"static": {"r²SCAN": 2.94, "r²SCAN+rVV10": 2.89, "PBEsol": 3.04, "RPBE": 3.09}, "with zero-point energies": {"r²SCAN": 2.89, "r²SCAN+rVV10": 2.84, "PBEsol": 2.99, "RPBE": 3.05}}}, "agreement": "r²SCAN, r²SCAN+rVV10, PBEsol and RPBE put the static solution energy from F₂ gas from 0.07 to 0.40 eV, a spread of 275% of r²SCAN's value.", "log₁₀ of the solubility in this form": {"under F₂": {"100 °C": {"r²SCAN": -5.4, "r²SCAN+rVV10": -4.8, "PBEsol": -7.1, "RPBE": -9.2}, "400 °C": {"r²SCAN": -4.6, "r²SCAN+rVV10": -4.2, "PBEsol": -5.5, "RPBE": -6.7}, "800 °C": {"r²SCAN": -4.1, "r²SCAN+rVV10": -3.9, "PBEsol": -4.7, "RPBE": -5.4}}, "under HF and H₂": {"100 °C": {"r²SCAN": -42.9, "r²SCAN+rVV10": -42.2, "PBEsol": -44.2, "RPBE": -45.0}, "400 °C": {"r²SCAN": -25.4, "r²SCAN+rVV10": -25.1, "PBEsol": -26.2, "RPBE": -26.6}, "800 °C": {"r²SCAN": -17.3, "r²SCAN+rVV10": -17.0, "PBEsol": -17.8, "RPBE": -18.0}}}, "r²SCAN's lowest form": {"form": "The guest lies 1.49 Å from the nearest site, which is one of Al.", "guest's nearest atoms' distances, Å": {"Al": [1.77, 1.77], "Ni": [2.11, 2.11]}, "guest's Bader charge, e": -0.99, "guest's Bader volume, Å³": 8.8, "quanta of the guest's vibrations, meV": [28, 32, 68], "relaxation volume, Å³": 13.8, "strain energy of the fixed cell, eV": 0.08, "atoms around the guest (x y z from it, Å)": "Al 0.00 -0.53 -1.69; Al 0.00 -0.53 1.69; Ni 1.69 1.25 0.00; Ni -1.69 1.25 0.00; Ni -1.56 -2.02 0.00; Ni 1.56 -2.02 0.00; Al 0.00 2.50 -1.44; Al 0.00 2.50 1.44; Al -2.87 -0.41 1.42; Al 2.87 -0.41 -1.42; Al 2.87 -0.41 1.42; Al -2.87 -0.41 -1.42; Ni -1.42 1.03 2.85; Ni 1.42 1.03 -2.85; Ni -1.42 1.03 -2.85; Ni 1.42 1.03 2.85"}}, "at the Al vacancy": {"lone vacancy's formation energy, eV": {"r²SCAN": 2.31, "r²SCAN+rVV10": 2.35, "PBEsol": 2.21, "RPBE": 2.06}, "solution energy, with the making of the vacancy, eV": {"from F₂ gas": {"static": {"r²SCAN": 0.46, "r²SCAN+rVV10": 0.4, "PBEsol": 0.41, "RPBE": 0.57}, "with zero-point energies": {"r²SCAN": 0.47, "r²SCAN+rVV10": 0.41, "PBEsol": 0.42, "RPBE": 0.58}}, "from HF, leaving H₂": {"static": {"r²SCAN": 3.28, "r²SCAN+rVV10": 3.22, "PBEsol": 3.21, "RPBE": 3.26}, "with zero-point energies": {"r²SCAN": 3.21, "r²SCAN+rVV10": 3.15, "PBEsol": 3.14, "RPBE": 3.2}}}, "binding energy, eV": {"static": {"r²SCAN": 1.97, "r²SCAN+rVV10": 2.02, "PBEsol": 2.05, "RPBE": 1.89}, "with zero-point energies": {"r²SCAN": 1.99, "r²SCAN+rVV10": 2.04, "PBEsol": 2.07, "RPBE": 1.91}}, "agreement": "r²SCAN, r²SCAN+rVV10, PBEsol and RPBE put the static binding energy from 1.89 to 2.05 eV, a spread of 8% of r²SCAN's value.", "log₁₀ of the vacancies per host atom that would trap half of the guests": {"100 °C": {"r²SCAN": -27.1, "r²SCAN+rVV10": -27.8, "PBEsol": -28.1, "RPBE": -26.0}, "400 °C": {"r²SCAN": -15.2, "r²SCAN+rVV10": -15.6, "PBEsol": -15.8, "RPBE": -14.6}, "800 °C": {"r²SCAN": -9.7, "r²SCAN+rVV10": -9.9, "PBEsol": -10.1, "RPBE": -9.3}}, "the lone vacancy, in r²SCAN": "Its lowest form found isn't the plain one. Site with no atom of its own within 0.7 Å: Ni (2.5 Å from the emptied site). An atom of Ni (0.1 Å from the emptied site) stands on a site of Al.", "in r²SCAN": {"form": "The guest lies 0.72 Å from the nearest site, which is one of Ni. Site with no atom of its own within 0.7 Å: Ni (0.7 Å from the guest). An atom of Ni (2.7 Å from the guest) stands on a site of Al.", "guest's nearest atoms' distances, Å": {"Al": [1.91, 1.92]}, "guest's Bader charge, e": -1.0, "guest's Bader volume, Å³": 10.1, "quanta of the guest's vibrations, meV": [21, 30, 34], "relaxation volume, Å³": -0.6, "strain energy of the fixed cell, eV": 0.0, "atoms around the guest (x y z from it, Å)": "Al -1.47 0.76 0.96; Al 1.41 0.88 0.97; Al 1.41 0.89 -1.93; Ni -0.04 2.50 -0.53; Al 1.31 -1.99 0.96; Al -1.49 0.90 -1.93; Ni -0.03 -0.59 2.58; Ni -1.48 -2.00 0.96; Al -1.44 -1.94 -1.76; Ni 2.90 -0.56 -0.47; Al 1.38 -1.96 -1.88; Ni -3.00 -0.52 -0.49; Ni -0.05 2.27 2.36; Ni -0.05 -0.54 -3.34; Ni -0.01 -3.46 -0.48"}}, "at the Ni vacancy": {"lone vacancy's formation energy, eV": {"r²SCAN": 1.12, "r²SCAN+rVV10": 1.15, "PBEsol": 1.15, "RPBE": 1.06}, "solution energy, with the making of the vacancy, eV": {"from F₂ gas": {"static": {"r²SCAN": -0.77, "r²SCAN+rVV10": -0.84, "PBEsol": -0.72, "RPBE": -0.48}, "with zero-point energies": {"r²SCAN": -0.77, "r²SCAN+rVV10": -0.83, "PBEsol": -0.71, "RPBE": -0.46}}, "from HF, leaving H₂": {"static": {"r²SCAN": 2.05, "r²SCAN+rVV10": 1.99, "PBEsol": 2.08, "RPBE": 2.22}, "with zero-point energies": {"r²SCAN": 1.98, "r²SCAN+rVV10": 1.91, "PBEsol": 2.01, "RPBE": 2.15}}}, "binding energy, eV": {"static": {"r²SCAN": 2.01, "r²SCAN+rVV10": 2.06, "PBEsol": 2.11, "RPBE": 1.94}, "with zero-point energies": {"r²SCAN": 2.03, "r²SCAN+rVV10": 2.08, "PBEsol": 2.13, "RPBE": 1.96}}, "agreement": "r²SCAN, r²SCAN+rVV10, PBEsol and RPBE put the static binding energy from 1.94 to 2.11 eV, a spread of 8% of r²SCAN's value.", "log₁₀ of the vacancies per host atom that would trap half of the guests": {"100 °C": {"r²SCAN": -28.0, "r²SCAN+rVV10": -28.7, "PBEsol": -29.3, "RPBE": -27.0}, "400 °C": {"r²SCAN": -15.9, "r²SCAN+rVV10": -16.2, "PBEsol": -16.6, "RPBE": -15.3}, "800 °C": {"r²SCAN": -10.3, "r²SCAN+rVV10": -10.5, "PBEsol": -10.7, "RPBE": -9.9}}, "in r²SCAN": {"form": "The guest lies 0.72 Å from the nearest site, which is one of Ni. Site with no atom of its own within 0.7 Å: Ni (0.7 Å from the guest).", "guest's nearest atoms' distances, Å": {"Al": [1.93, 1.93]}, "guest's Bader charge, e": -1.01, "guest's Bader volume, Å³": 10.2, "quanta of the guest's vibrations, meV": [19, 30, 32], "relaxation volume, Å³": 2.9, "strain energy of the fixed cell, eV": 0.0, "atoms around the guest (x y z from it, Å)": "Al -0.91 -0.91 -1.43; Al -0.91 -0.91 1.43; Ni -2.54 0.58 0.00; Ni 0.58 -2.54 0.00; Al -0.93 1.97 1.44; Al 1.97 -0.93 1.44; Al -0.93 1.97 -1.44; Al 1.97 -0.93 -1.44; Ni 0.52 0.52 2.94; Ni 0.52 0.52 -2.94; Al 1.91 1.91 -1.41; Al 1.91 1.91 1.41; Ni -2.32 -2.32 0.00; Ni 3.40 0.50 0.00; Ni 0.50 3.40 0.00"}}}, "run_times": ["a perfect crystal, relaxed in r²SCAN in VASP, 4 runs (1 to 2 atoms): 49 to 99 s each on 32 vCPUs (AMD EPYC).", "a perfect crystal, relaxed in PBEsol in VASP, 3 runs (1 to 2 atoms): 27 to 43 s each on 32 vCPUs (AMD EPYC, Intel Xeon).", "a perfect crystal, relaxed in RPBE in VASP, 3 runs (1 to 2 atoms): 27 to 74 s each on 32 vCPUs (AMD EPYC, Intel Xeon).", "a perfect crystal, relaxed in r²SCAN+rVV10 in VASP, 3 runs (1 to 2 atoms): 52 to 110 s each on 32 vCPUs (AMD EPYC, Intel Xeon).", "a reference gas, relaxed in r²SCAN in VASP, with its vibrations, 3 runs (2 atoms): 197 to 355 s each on 16 vCPUs (AMD EPYC, Intel Xeon).", "a reference gas, relaxed in PBEsol in VASP, with its vibrations, 3 runs (2 atoms): 142 to 195 s each on 16 vCPUs (AMD EPYC, Intel Xeon).", "a reference gas, relaxed in RPBE in VASP, with its vibrations, 3 runs (2 atoms): 90 to 153 s each on 16 vCPUs (AMD EPYC).", "a reference gas, relaxed in r²SCAN+rVV10 in VASP, with its vibrations, 3 runs (2 atoms): 550 to 829 s each on 16 vCPUs (AMD EPYC).", "single points in r²SCAN and r²SCAN+rVV10 in VASP, with Bader charges by critic2, and r²SCAN's levels on the fine mesh, 7 runs (107 to 109 atoms): 1,374 to 4,328 s each on 32 vCPUs (AMD EPYC, Intel Xeon).", "a PBEsol single point in VASP, on the coarse mesh, 7 runs (107 to 109 atoms): 419 to 846 s each on 16 vCPUs (AMD EPYC, Intel Xeon).", "a RPBE single point in VASP, on the coarse mesh, 7 runs (107 to 109 atoms): 439 to 959 s each on 16 vCPUs (AMD EPYC, Intel Xeon).", "a search for forms and paths with the learned potential PET-MAD-S 1.6, which only proposes structures (109 atoms): 1,207 s on 8 vCPUs (Intel Xeon).", "a search for forms and paths with the learned potential PET-OMAD-S 1.0, which only proposes structures (109 atoms): 993 s on 8 vCPUs (Intel Xeon).", "the choice of the next runs, with any further paths from the learned potential PET-MAD-S 1.6, 3 runs: 3 to 4 s each on 4 vCPUs (AMD EPYC).", "a r²SCAN single point in VASP, to screen a proposed structure, 19 runs (107 to 109 atoms): 510 to 3,066 s each on 16 vCPUs (AMD EPYC, Intel Xeon).", "a r²SCAN relaxation in VASP, with the guest's force constants, 9 runs (108 to 109 atoms): 1,325 to 7,229 s each on 32 vCPUs (AMD EPYC, Intel Xeon).", "a r²SCAN search for a saddle in VASP, with the guest's force constants and a descent to its ends (109 atoms): 11,288 s on 32 vCPUs (Intel Xeon).", "PBEsol single points in VASP, with and without spin, 4 runs (108 to 109 atoms): 1,219 to 1,863 s each on 16 vCPUs (AMD EPYC, Intel Xeon).", "a search for single sites' forms with the learned potential PET-MAD-S 1.6, which only proposes structures, 2 runs (107 atoms): 246 to 371 s each on 4 vCPUs (AMD EPYC).", "a search for single sites' forms with the learned potential PET-OMat-S 1.0, which only proposes structures, 2 runs (107 atoms): 236 to 317 s each on 4 vCPUs (AMD EPYC).", "a r²SCAN relaxation in VASP, 2 runs (107 atoms): 1,258 to 2,223 s each on 32 vCPUs (AMD EPYC).", "a search for the guest's forms at a vacancy with the learned potential PET-MAD-S 1.6, which only proposes structures, 4 runs (108 atoms): 212 to 437 s each on 8 vCPUs (AMD EPYC).", "a search for the guest's forms at a vacancy with the learned potential PET-OMAD-S 1.0, which only proposes structures, 2 runs (108 atoms): 139 to 297 s each on 8 vCPUs (AMD EPYC, Intel Xeon)."]}